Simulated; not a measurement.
{"property": "nucleation of a metal on a surface: a small cluster, flat against heaped", "metal": "Re", "atoms": 2, "substrate": "α-cristobalite SiO₂(101) with 2.4 OSiMe₃ and 2.4 OH per nm²", "series": ["Re clusters on α-cristobalite SiO₂(101) with 2.4 OSiMe₃ and 2.4 OH per nm², by the number of atoms", "Clusters of 2 atoms on α-cristobalite SiO₂(101) with 2.4 OSiMe₃ and 2.4 OH per nm², by the metal", "Clusters of 2 Re atoms, by the substrate"], "slab": "The slab was cut from the bulk crystal, with two sheets of tetrahedra. Its lowest layers are held at the bulk's places, and their cut bonds are capped with H. Its top was annealed with the learned potential PET-MAD-S 1.6, and r²SCAN+rVV10 then chose among several forms. SiMe₃ took the place of H in half of the silanols. Its cell has 160 atoms. The groups are crowded, and this is one of several ways to place them.", "method": "Plane-wave PAW DFT, with a dipole correction, a 2×2 k-mesh and 0.03 eV of Gaussian smearing, from which the energies are extrapolated to none. r²SCAN+rVV10 (cutoff 570 eV) chose the structures. PBEsol (510 eV) and rev-vdW-DF2 (510 eV) relaxed those again wherever they give a value, with no wider search. All are on r²SCAN+rVV10's lattice. HSE06+D3(BJ) (510 eV) gives single points on r²SCAN+rVV10's structures. In the DFT code each final energy had a search for lower electronic states with collinear spins, which doesn't try every magnetic order. There is no spin–orbit, zero-point or thermal term, and no vibrations were calculated. The free atom is in each method's lowest state, which needn't be the real atom's.", "search": "The learned potentials PET-MAD-S v1.6.0 and PET-OMat-S v1.0.0 (with D3) and a third one relaxed 406 random, grown and altered starts, some of them as deep as the lone adatom, and any that split or came within 4.3 Å of its periodic image was dropped. r²SCAN+rVV10 at 450 eV on a 1×1 k-mesh shifted off Γ began to relax 36 of their low structures, and went on with 15, of which 4 had the full settings. A potential also chose some of the relaxations' steps, but every structure here ends on DFT's own forces (at most 0.06 eV/Å, or 0.08 in the other relaxed methods).", "definitions": "A cluster is heaped if an atom sits on top of others, or stands over 1.2 Å above one and clearly further from the slab, so an upright one counts. Any other is called flat, and can be tilted, puckered or even three-dimensional. Either may be a saddle. One under which a bond of the slab has parted counts apart, as reacted. Reactions, alloying and defects weren't searched for. But for their difference, the energies are of the lower of flat and heaped, and a positive binding is a gain.", "known_errors": "This method missed our own marks against measurements. In r²SCAN+rVV10, dimers' binding on metals had a median error of 47% (0.09 eV; always guessing the measured median gives 34%), too strong in 6 of 14, with the right sign in 10 of 11 changes over 0.1 eV. Lone atoms' binding, nearly all on metals, had a median error of 26% (0.53 eV; always guessing the measured median gives 15%), too strong in 21 of 26, with the right sign in 48 of 62 changes over 0.1 eV. Whether the flat cluster of six is the lower gave the observed wetting in 50 of 59 pairs, and wrongly said 'wets' in 9 and 'does not wet' in 0, while guessing that metals alone are wetted gets 50. No nitride, silica or passivated face was among these. A search of twice the effort from another seed, on 25 random pairs of this sort, ended over 0.1 eV lower for 8 of 129 structures and as much higher for 1 (by at most 1.2 eV, or 11% of that one's binding against free atoms). It found 6 forms that the first hadn't, and missed 3. With a denser mesh (and a metal one layer thicker) or a wider sheet, the binding per atom of 12 clusters of four against free atoms moved by at most 0.09 eV (2%). Heaped less flat moved by at most 0.11 eV (10% of its mean size), but for one case whose new search missed the lowest heap, by 2.0 eV.", "doubts": ["Some of these results are doubtful; see the notes after them."], "energies_eV": {"heaped less flat, for the whole cluster (positive if flat is lower)": {"r²SCAN+rVV10": -0.36, "PBEsol": -0.6, "rev-vdW-DF2": -0.52, "HSE06+D3(BJ)": -0.44}, "binding per atom, against lone adatoms": {"r²SCAN+rVV10": 1.82, "PBEsol": 2.69, "rev-vdW-DF2": 2.35, "HSE06+D3(BJ)": 1.3}, "binding of the last atom, against a lone adatom": {"r²SCAN+rVV10": 3.64, "PBEsol": 5.38, "rev-vdW-DF2": 4.69, "HSE06+D3(BJ)": 2.61}, "energy per atom over the bulk metal": {"r²SCAN+rVV10": 5.7, "PBEsol": 5.84, "rev-vdW-DF2": 5.46}, "binding per atom, against free atoms": {"r²SCAN+rVV10": 2.26, "PBEsol": 2.94, "rev-vdW-DF2": 2.62, "HSE06+D3(BJ)": 1.87}}, "agreement_on_the_sign": {"heaped less flat, for the whole cluster (positive if flat is lower)": "all 4 methods agree", "binding per atom, against lone adatoms": "all 4 methods agree"}, "reacted_over_the_lowest_intact_in_r²SCAN+rVV10_eV": -3.95, "structures_in_r²SCAN+rVV10": {"surface_cell_ang": [[12.86, 0.0], [-2.05, 12.69]], "flat": {"shape": "a line", "raised_atoms": 0, "distances_between_neighbours_ang": [2.08], "each_atom's_nearest_in_the_slab_ang": ["H 2.41, H 2.55", "O 2.33, H 2.45"], "heights_over_the_clean_slab's_highest_atom_but_H_ang": [-1.06, -1.46], "largest_move_of_a_slab_atom_but_H_ang": 0.58, "bader_charge_e": 0.17, "atoms'_Hirshfeld_moments_muB": [-0.4, 2.2], "moment_of_the_cell_muB": 2.0, "highest_filled_and_lowest_empty_level_on_the_mesh_from_the_vacuum_eV": [-3.67, -2.39], "binding_within_the_cluster_lifted_off_and_frozen_eV": 3.17, "binding_of_that_frozen_cluster_to_the_slab_eV": 1.0, "distance_to_its_periodic_image_ang": 11.2, "atoms_from_its_middle_ang": ["Re 0.68 -0.76 0.20", "Re -0.68 0.76 -0.20"], "nearest_slab_atoms_ang": ["O -1.03 2.08 -2.09", "H 2.23 -0.57 -1.63", "H 0.41 2.86 0.45", "H 0.80 -3.30 0.34", "H -1.86 -2.00 0.87", "H -1.37 2.98 -1.98", "H -3.73 0.35 -0.35", "H 2.67 1.41 1.34", "H 1.33 -3.46 -1.35", "O 2.98 -1.04 -2.08", "C 0.71 -3.92 -0.57"]}, "heaped": {"shape": "a line", "raised_atoms": 1, "distances_between_neighbours_ang": [2.07], "each_atom's_nearest_in_the_slab_ang": ["H 2.80, H 3.07, H 3.15", "O 2.21, O 2.25"], "heights_over_the_clean_slab's_highest_atom_but_H_ang": [-0.68, -2.19], "largest_move_of_a_slab_atom_but_H_ang": 1.06, "bader_charge_e": 0.14, "atoms'_Hirshfeld_moments_muB": [1.7, 0.2], "moment_of_the_cell_muB": 2.0, "highest_filled_and_lowest_empty_level_on_the_mesh_from_the_vacuum_eV": [-3.07, -1.84], "binding_within_the_cluster_lifted_off_and_frozen_eV": 3.18, "binding_of_that_frozen_cluster_to_the_slab_eV": 1.34, "distance_to_its_periodic_image_ang": 11.6, "atoms_from_its_middle_ang": ["Re -0.08 -0.70 0.75", "Re 0.08 0.70 -0.75"], "nearest_slab_atoms_ang": ["O -1.74 1.00 -1.96", "O 1.98 1.82 -1.21", "H 1.26 -1.44 -1.60", "H -2.30 1.76 -1.75", "H -1.15 -3.57 0.41", "H 3.05 -0.62 1.09", "H 1.06 2.28 1.80", "H -1.28 2.93 1.02", "Si 2.13 2.06 -2.84", "H 3.13 -0.36 -0.63", "Si -1.80 0.33 -3.48", "O -0.99 -1.04 -3.45"]}, "reacted": {"shape": "a line", "distances_between_neighbours_ang": [2.18], "each_atom's_nearest_in_the_slab_ang": ["H 1.70, O 1.94, C 2.08", "H 1.63, H 1.71, C 2.11"], "heights_over_the_clean_slab's_highest_atom_but_H_ang": [-1.57, -1.63], "slab_bonds_parted": {"C–H": 2, "H–O": 1}, "largest_move_of_a_slab_atom_but_H_ang": 2.28, "bader_charge_e": 2.19, "atoms'_Hirshfeld_moments_muB": [0.9, -0.9], "moment_of_the_cell_muB": 0.0, "highest_filled_and_lowest_empty_level_on_the_mesh_from_the_vacuum_eV": [-4.85, -3.23], "distance_to_its_periodic_image_ang": 10.8, "atoms_from_its_middle_ang": ["Re -1.04 -0.32 0.03", "Re 1.04 0.32 -0.03"], "nearest_slab_atoms_ang": ["H 0.98 -0.07 -1.61", "H -1.27 -0.53 1.70", "H 1.81 -1.19 0.23", "O -1.64 -0.57 -1.80", "C -1.97 1.54 0.23", "C 0.90 2.30 0.69", "O 3.18 0.97 -1.00", "H 0.92 2.15 1.78", "H -2.61 1.63 -0.65", "H -2.62 1.47 1.12", "H -0.63 -2.81 -0.66", "H -1.17 -2.76 1.06", "H 3.14 0.07 1.72", "H 1.71 2.98 0.43", "H -2.38 -2.78 -0.27", "C -1.39 -3.13 0.05", "Si -0.80 2.98 0.33", "C 3.75 0.98 1.77", "Si -1.01 -0.74 -3.27", "H 2.42 -2.44 -1.43"]}}, "states_in_HSE06+D3(BJ)": {"flat": {"moment_of_the_cell_muB": 0.0, "highest_filled_and_lowest_empty_level_on_the_mesh_from_the_vacuum_eV": [-3.68, -1.95]}, "heaped": {"moment_of_the_cell_muB": 2.0, "highest_filled_and_lowest_empty_level_on_the_mesh_from_the_vacuum_eV": [-3.52, -1.5]}, "clean slab": {"band_edges_from_the_vacuum_on_a_2x2_mesh_through_Gamma_eV": [-7.51, -0.78]}, "D3's_part_of_heaped_less_flat_which_can_jump_with_coordination_eV": -0.16}, "lone_adatom": {"binding_against_the_free_atom_eV": {"r²SCAN+rVV10": 0.44, "PBEsol": 0.25, "rev-vdW-DF2": 0.27, "HSE06+D3(BJ)": 0.57}, "in_r²SCAN+rVV10": {"each_atom's_nearest_in_the_slab_ang": ["H 2.52, O 2.79, H 2.88, O 3.06"], "heights_over_the_clean_slab's_highest_atom_but_H_ang": [-1.72], "largest_move_of_a_slab_atom_but_H_ang": 0.15, "bader_charge_e": 0.16, "atoms'_Hirshfeld_moments_muB": [4.8], "moment_of_the_cell_muB": 5.0, "highest_filled_and_lowest_empty_level_on_the_mesh_from_the_vacuum_eV": [-4.05, -2.2]}}, "free_atom's_unpaired_electrons": {"r²SCAN+rVV10": 5.0, "PBEsol": 5.0, "rev-vdW-DF2": 5.0, "HSE06+D3(BJ)": 5.0}, "bulk_metal_cohesive_energy_eV": {"r²SCAN+rVV10": 7.96, "PBEsol": 8.79, "rev-vdW-DF2": 8.08}, "clean_slab_in_r²SCAN+rVV10": {"band_edges_from_the_vacuum_on_a_2x2_mesh_through_Gamma_eV": [-6.86, -0.93]}, "notes_on_the_results": {"doubts": ["The lone adatom lies 1.7 Å below the slab's highest atom but H, and so in the surface or a hollow of it.", "Under the flat cluster, a slab atom over 4.5 Å away moved by 0.6 Å, so its energy may include a change of the surface itself.", "An atom of the flat cluster lies 1.5 Å below the slab's highest atom but H, and so in the surface or a hollow of it.", "Under the heaped cluster, a slab atom over 4.5 Å away moved by 0.8 Å, so its energy may include a change of the surface itself.", "An atom of the heaped cluster lies 2.2 Å below the slab's highest atom but H, and so in the surface or a hollow of it.", "With 1 and 2 Re a reacted structure lies lower in r²SCAN+rVV10, so the intact ones that the energies use are only metastable."]}, "run_times": ["relaxations with a learned potential, and not DFT, 6 runs (161 to 162 atoms): 1 to 27 s each on one shared H100.", "search for a cluster's structures on the learned potential PET-MAD-S v1.6.0, 2 runs (161 to 162 atoms): 1,181 to 1,678 s each on 8 vCPUs (Intel Xeon).", "search for a cluster's structures on the learned potential PET-OMat-S v1.0.0, 2 runs (161 to 162 atoms): 813 to 1,305 s each on 8 vCPUs (Intel Xeon).", "r²SCAN+rVV10 points of a first look at a cluster, in the DFT code, 13 runs (161 to 162 atoms): 14 to 42 s each on one H100.", "r²SCAN+rVV10 points of a first look at a cluster (first steps chosen on PET-MAD-S v1.6.0, corrected to them), in the DFT code, 16 runs (161 to 162 atoms): 26 to 48 s each on one H100.", "r²SCAN+rVV10 points of a first look at a cluster (first steps chosen on PET-OMat-S v1.0.0, corrected to them), in the DFT code, 16 runs (161 to 162 atoms): 23 to 45 s each on one H100.", "r²SCAN+rVV10 points that relax a cluster (first steps chosen on PET-OMat-S v1.0.0, corrected to them), in the DFT code, 5 runs (161 to 162 atoms): 34 to 102 s each on one H100.", "r²SCAN+rVV10 points that relax a cluster (first steps chosen on PET-MAD-S v1.6.0, corrected to them), in the DFT code, 9 runs (161 to 162 atoms): 37 to 106 s each on one H100.", "r²SCAN+rVV10 points that relax a cluster, in the DFT code, 4 runs (161 to 162 atoms): 15 to 69 s each on one H100.", "r²SCAN+rVV10 points that relax a cluster, with the search for lower states (first steps chosen on PET-OMat-S v1.0.0, corrected to them), in the DFT code, 2 runs (162 atoms): 69 to 129 s each on one H100.", "r²SCAN+rVV10 points that relax a cluster, with the search for lower states, in the DFT code, 3 runs (161 to 162 atoms): 24 to 38 s each on one H100.", "r²SCAN+rVV10 points that relax a cluster, with the search for lower states (first steps chosen on PET-MAD-S v1.6.0, corrected to them), in the DFT code, 2 runs (161 to 162 atoms): 48 to 51 s each on one H100.", "search for a cluster's structures at the lone adatom's depth, on the learned potential PET-MAD-S v1.6.0, 3 runs (162 atoms): 244 to 270 s each on 16 vCPUs (AMD EPYC, Intel Xeon).", "search for a cluster's structures at the lone adatom's depth, on the learned potential PET-OMat-S v1.0.0, 3 runs (162 atoms): 400 to 473 s each on 16 vCPUs (AMD EPYC, Intel Xeon).", "PBEsol points that relax a cluster, with the search for lower states (first steps chosen on PET-OMat-S v1.0.0, corrected to them), in the DFT code (162 atoms): 50 s on one H100.", "rev-vdW-DF2 points that relax a cluster, with the search for lower states (first steps chosen on PET-OMat-S v1.0.0, corrected to them), in the DFT code (162 atoms): 67 s on one H100.", "HSE06+D3(BJ) single point of a cluster on its slab, with the search for lower states, in the DFT code, 3 runs (161 to 162 atoms): 76 to 133 s each on one H100.", "r²SCAN+rVV10 single points of a cluster lifted off its slab, with the search for lower states, in the DFT code, 2 runs (2 atoms): 13 to 15 s each on one H100.", "PBEsol points that relax a cluster, with the search for lower states, in the DFT code, 2 runs (161 to 162 atoms): 25 to 59 s each on one H100.", "rev-vdW-DF2 points that relax a cluster, with the search for lower states, in the DFT code, 2 runs (161 to 162 atoms): 27 to 36 s each on one H100.", "r²SCAN+rVV10 relaxation of a clean slab (160 atoms): 491 s on 16 vCPUs (Intel Xeon).", "test of whether clusters break a slab's bonds, on the learned potential PET-MAD-S v1.6.0 (164 atoms): 705 s on 4 vCPUs (AMD EPYC).", "test of whether clusters break a slab's bonds, on the learned potential PET-OMat-S v1.0.0 (164 atoms): 567 s on 4 vCPUs (AMD EPYC).", "drawing of a cluster's random starts, 14 runs (161 to 166 atoms): 3 to 4 s each on 4 vCPUs (AMD EPYC).", "PBEsol relaxation of a clean slab, 2 runs (160 atoms): 266 to 339 s each on 16 vCPUs (Intel Xeon).", "rev-vdW-DF2 relaxation of a clean slab, 2 runs (160 atoms): 228 to 1,029 s each on 16 vCPUs (AMD EPYC, Intel Xeon).", "r²SCAN+rVV10 single point of a clean slab, with the search for lower states, in the DFT code (160 atoms): 132 s on 16 vCPUs (AMD EPYC).", "r²SCAN+rVV10 states of a free atom in the DFT code (1 atoms): 43 s on 8 vCPUs (AMD EPYC).", "r²SCAN+rVV10 relaxation of a bulk metal in the DFT code (2 atoms): 18 s on 8 vCPUs (AMD EPYC).", "r²SCAN+rVV10 single point of a clean slab, for its band edges, in the DFT code (160 atoms): 9 s on one H200.", "PBEsol single point of a clean slab, with the search for lower states, in the DFT code (160 atoms): 150 s on 16 vCPUs (AMD EPYC).", "PBEsol states of a free atom in the DFT code (1 atoms): 14 s on 8 vCPUs (AMD EPYC).", "PBEsol relaxation of a bulk metal in the DFT code (2 atoms): 11 s on 8 vCPUs (AMD EPYC).", "rev-vdW-DF2 single point of a clean slab, with the search for lower states, in the DFT code (160 atoms): 121 s on 16 vCPUs (AMD EPYC).", "rev-vdW-DF2 states of a free atom in the DFT code (1 atoms): 25 s on 8 vCPUs (AMD EPYC).", "rev-vdW-DF2 relaxation of a bulk metal in the DFT code (2 atoms): 15 s on 8 vCPUs (AMD EPYC).", "HSE06+D3(BJ) single point of a clean slab, with the search for lower states, in the DFT code (160 atoms): 59 s on one H200.", "HSE06+D3(BJ) states of a free atom in the DFT code (1 atoms): 29 s on 8 vCPUs (AMD EPYC).", "HSE06+D3(BJ) single point of a clean slab, for its band edges, in the DFT code (160 atoms): 12 s on one H200."]}